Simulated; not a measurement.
{"material": "amorphous Si₃₇Sr₃₅Al₁₉Ti₉ oxide", "family": "silicate, aluminate and oxynitride glasses", "design": {"Al": 19, "Mg": 0, "Sr": 35, "La": 0, "Y": 0, "Sc": 0, "Ta": 0, "Ti": 9, "nitrogen": 0}, "nominal_atomic_percent": {"Si": 14.48, "Sr": 13.7, "Al": 7.44, "Ti": 3.52, "O": 60.86}, "method": "One small cell of this glass, which a learned potential quenched from the melt. r²SCAN in the DFT code relaxed the atoms without spin, in a cell whose volume the potential had set, and HSE06 was run on the result. A gap lies between a cell's highest filled and lowest empty levels at Γ, so tail and defect states count. The formation energy is from the elements' crystals and O₂ and N₂ molecules, with no correction. The quench is many orders of magnitude faster than any real melt's, and the glass has no hydrogen or pores, so a deposited film may be denser or lighter. This composition may crystallise or unmix when it is really melted.", "check_against_measurements": "None of these values has been checked against measurements.", "atoms_in_the_cell": {"Al": 6, "O": 50, "Si": 12, "Sr": 11, "Ti": 3}, "shows_crystalline_order": false, "formation_energy_ev_per_atom": -3.162, "r2scan_gap_ev": 3.742, "hse06_gap_ev": 5.111, "relaxation": {"converged": true, "steps": 8, "energy_change_ev": -0.13, "largest_force_left_ev_per_angstrom": 0.026}, "structure_from_the_learned_potential": {"cubic_cell_side_angstrom": 10.622, "positions_angstrom": {"Al": [[6.841, 4.917, 7.908], [0.782, 0.971, 0.955], [0.383, 6.908, 5.706], [4.812, 5.754, 5.835], [10.052, 5.096, 8.175], [4.948, 7.664, 0.775]], "O": [[5.938, 3.348, 7.818], [0.674, 2.397, 1.955], [4.958, 8.689, 9.819], [3.957, 6.388, 10.488], [3.672, 8.516, 1.732], [5.522, 2.521, 2.82], [1.907, 10.437, 1.615], [4.035, 9.392, 5.132], [8.05, 1.861, 3.057], [9.178, 1.712, 9.223], [1.608, 8.099, 5.479], [7.066, 7.209, 3.594], [7.59, 8.078, 8.203], [1.146, 1.454, 9.92], [9.508, 7.614, 6.376], [6.565, 8.42, 1.247], [6.28, 5.402, 9.498], [5.508, 6.137, 1.675], [6.525, 9.857, 3.559], [9.962, 9.259, 8.422], [8.519, 4.484, 7.616], [4.726, 3.817, 0.455], [6.407, 5.901, 6.513], [9.698, 0.522, 0.876], [8.752, 9.188, 2.707], [10.467, 3.33, 4.378], [3.441, 2.165, 7.697], [1.3, 5.32, 2.106], [7.044, 3.024, 5.174], [10.53, 6.396, 4.137], [2.235, 2.182, 4.01], [3.83, 4.601, 8.758], [7.228, 4.53, 3.038], [9.637, 6.456, 1.642], [2.628, 9.232, 7.469], [9.784, 6.676, 8.916], [6.072, 10.413, 7.823], [7.662, 10.336, 10.182], [0.107, 3.829, 9.22], [4.721, 0.946, 0.584], [3.888, 7.124, 6.444], [0.289, 1.826, 7.355], [8.447, 10.546, 5.462], [7.522, 2.24, 0.444], [1.063, 8.025, 2.352], [4.987, 5.587, 4.1], [3.975, 4.275, 6.236], [10.52, 0.694, 3.883], [1.649, 8.539, 10.476], [0.552, 5.531, 6.838]], "Si": [[0.646, 2.161, 3.597], [3.085, 8.53, 6.076], [4.326, 3.477, 7.636], [6.205, 5.884, 3.066], [8.495, 1.026, 10.545], [2.114, 8.812, 1.36], [6.936, 2.922, 3.602], [0.115, 2.202, 8.896], [7.193, 8.649, 2.695], [0.355, 6.539, 2.561], [4.786, 5.091, 10.024], [9.215, 7.924, 7.973]], "Sr": [[3.39, 0.209, 9.114], [9.709, 4.13, 1.197], [4.077, 0.105, 3.131], [2.435, 7.104, 8.774], [3.305, 4.248, 2.59], [8.695, 4.987, 5.154], [9.706, 8.508, 0.35], [0.263, 10.204, 6.364], [1.682, 3.345, 6.134], [6.427, 8.782, 5.856], [7.646, 1.703, 7.103]], "Ti": [[6.5, 9.323, 9.133], [5.692, 2.311, 0.928], [8.679, 0.196, 3.731]]}}, "structure_relaxed_by_dft": {"cubic_cell_side_angstrom": 10.622, "positions_angstrom": {"Al": [[6.856, 4.904, 7.917], [0.77, 0.981, 0.956], [0.363, 6.898, 5.69], [4.81, 5.722, 5.868], [10.06, 5.101, 8.134], [4.959, 7.678, 0.764]], "O": [[5.948, 3.325, 7.877], [0.654, 2.416, 1.944], [4.968, 8.691, 9.805], [3.968, 6.394, 10.493], [3.683, 8.549, 1.707], [5.48, 2.52, 2.858], [1.912, 10.455, 1.607], [4.011, 9.37, 5.134], [7.995, 1.857, 3.131], [9.187, 1.764, 9.24], [1.596, 8.088, 5.517], [7.051, 7.221, 3.588], [7.594, 8.033, 8.222], [1.141, 1.471, 9.926], [9.489, 7.591, 6.376], [6.588, 8.414, 1.226], [6.306, 5.421, 9.506], [5.491, 6.144, 1.7], [6.462, 9.846, 3.56], [9.948, 9.258, 8.403], [8.529, 4.463, 7.599], [4.735, 3.817, 0.428], [6.407, 5.885, 6.53], [9.693, 0.506, 0.866], [8.719, 9.209, 2.713], [10.477, 3.34, 4.369], [3.45, 2.148, 7.75], [1.306, 5.338, 2.11], [6.967, 3.04, 5.218], [10.528, 6.393, 4.111], [2.219, 2.146, 4.006], [3.864, 4.625, 8.738], [7.191, 4.528, 3.079], [9.669, 6.487, 1.613], [2.653, 9.226, 7.486], [9.81, 6.673, 8.897], [6.051, 10.344, 7.799], [7.678, 10.347, 10.119], [0.148, 3.852, 9.184], [4.773, 0.974, 0.608], [3.872, 7.095, 6.462], [0.311, 1.822, 7.359], [8.433, 10.551, 5.459], [7.511, 2.204, 0.465], [1.083, 8.042, 2.335], [4.971, 5.604, 4.125], [3.998, 4.22, 6.241], [10.508, 0.713, 3.873], [1.654, 8.571, 10.451], [0.546, 5.496, 6.786]], "Si": [[0.644, 2.18, 3.582], [3.085, 8.506, 6.098], [4.339, 3.448, 7.656], [6.187, 5.897, 3.089], [8.501, 1.028, 10.532], [2.126, 8.83, 1.336], [6.88, 2.93, 3.651], [0.129, 2.218, 8.89], [7.168, 8.676, 2.693], [0.366, 6.568, 2.551], [4.805, 5.104, 10.011], [9.215, 7.917, 7.963]], "Sr": [[3.389, 0.161, 9.157], [9.807, 4.203, 1.096], [4.065, 0.112, 3.166], [2.432, 7.073, 8.773], [3.334, 4.319, 2.547], [8.71, 4.943, 5.135], [9.679, 8.538, 0.343], [0.285, 10.191, 6.38], [1.719, 3.323, 6.125], [6.403, 8.741, 5.828], [7.603, 1.675, 7.114]], "Ti": [[6.512, 9.298, 9.121], [5.71, 2.333, 0.959], [8.689, 0.219, 3.741]]}}, "run_times": ["a learned potential's quench at 7 K/ps in LAMMPS, 4 melts to a run, 4 runs (401 atoms): 2,803 to 3,144 s each on 4 vCPUs (AMD EPYC, Intel Xeon).", "a learned potential's quench of 6 small cells in LAMMPS (82 atoms): 303 s on 4 vCPUs (AMD EPYC).", "r²SCAN relaxation, 6 runs (79 to 82 atoms): 33 to 73 s each on 16 vCPUs (AMD EPYC, Intel Xeon).", "r²SCAN single point, 6 runs (79 to 82 atoms): 6 to 11 s each on 16 vCPUs (AMD EPYC).", "HSE06 single point, 6 runs (79 to 82 atoms): 14 to 29 s each on 16 vCPUs (AMD EPYC, Intel Xeon)."]}